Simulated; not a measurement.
{"material": "Cc Cu₂GeS₃(010) on F-43m InSb(110)", "family": "junctions of semiconductors and insulators", "design": {"substrate": "InSb", "film": "Cu2GeS3", "fit": 1}, "method": "One abrupt interface between two stoichiometric slabs in vacuum, at 0 K, with the film strained to the substrate. Indices are on the axes of each space group's standard setting. Each crystal was relaxed beforehand in r²SCAN+rVV10 in VASP. The learned potential PET-MAD ranked its faces and endings, and with D3 chose the arrangement, and but for magnetic metals and some other magnets set the film's thinning and inner displacements and each slab's far face, which DFT holds as they are. r²SCAN+rVV10 in our DFT code (PAW, 480 eV, dipole correction) relaxed up to 6 Å on each side of the interface, and the same atoms of each slab alone, for up to three pairs of endings. The values are those of the pair with the highest work of separation less the cost of its two cuts, which is the potential's less what the bare slabs gain in DFT. Band edges are those of the unstrained bulk crystals in HSE06, plus any spin–orbit shift from r²SCAN in VASP, lined up by the atoms' potentials in each slab's middle, and followed to the interface along any field there.", "check_against_measurements": {"summary": "The valence offsets were compared with published measurements on 103 pairs, whatever face was measured, and the conduction offsets on 40, many of them derived from measured gaps. They were 0.91 and 0.93 eV off (root mean square). Half of the valence offsets were within 0.38 eV, but 19 missed by over 1 eV, and the worst by 3.9 eV. Sorted afterwards, those with a face that is said to be made neutral by a partly filled plane, or with a warning of a field, did no better than predicting no change, and those with a gap of over 6 eV were about 1.2 eV off. The work and the dipole are unchecked. About a fifth of the library was added after this comparison: most of its magnets, ordered alloys and semimetals, every crystal of over 24 atoms, and those with Pr, Nd or a noble gas.", "properties": {"valence offset": {"bar": "missed, with a mean error in a change of 0.92 eV, against a bar of 0.35 and 1.76 for predicting no change", "least_change_taken_as_resolved": "0.95 eV"}, "conduction offset": {"bar": "missed, with a mean error in a change of 0.70 eV, against a bar of 0.35 and 1.42 for predicting no change", "least_change_taken_as_resolved": "0.95 eV"}}}, "known_limit": "Our DFT code often warns that a k-mesh, which is shifted off Γ, lacks the crystal's symmetry. For 107 bulk crystals with that warning, the HSE06 gaps were within 0.1 eV of VASP's. Its effect on the slabs is untested.", "warnings": ["Nothing tests how far the two crystals would react in time, or whether this interface could be grown. Other faces, endings or oxygen contents can give very different values."], "caution": "Some of these results are doubtful; see the notes after them.", "substrate": {"formula": "InSb", "space_group": "F-43m", "lattice_lengths_A": [6.528, 6.528, 6.528], "face": "(110)", "cells_in_the_ending": 1, "outer_planes_before_relaxing": "InSb, InSb at 2.3 Å", "on_the_relaxed_bare_face": "each element's outermost atom lies at a depth of 0.0 Å for Sb and 0.8 Å for In", "hse06_gap_eV": 0.09, "r2scan_rvv10_gap_without_spin_orbit_coupling_eV": 0.09, "spin_orbit_coupling_included": true, "bare_ionisation_energy_eV": 4.59, "bare_electron_affinity_eV": 4.5}, "film": {"formula": "Cu2GeS3", "space_group": "Cc", "lattice_lengths_A": [6.401, 11.17, 6.419], "face": "(010)", "cells_in_the_ending": 1, "outer_planes_before_relaxing": "CuGeS₂, Cu₂S₂ at 1.9 Å", "on_the_relaxed_bare_face": "each element's outermost atom lies at a depth of 0.0 Å for S, 0.7 Å for Ge and 0.7 Å for Cu", "note": "The lattice lengths are the unstrained crystal's, and the bare levels the strained film's.", "hse06_gap_eV": 1.23, "r2scan_rvv10_gap_without_spin_orbit_coupling_eV": 0.46, "spin_orbit_coupling_included": true, "bare_ionisation_energy_eV": 5.74, "bare_electron_affinity_eV": 4.51}, "fit": "3 cells of Cu₂GeS₃(010) on 4 of InSb(110), with [100] along [001], in 120.5 Å² and 224 atoms; the film is strained by +2.1% and +1.3% in the plane and −1.2% along its normal", "values": {"valence_offset_eV": -0.48, "conduction_offset_eV": 0.66, "work_of_separation_J_per_m2": 0.54, "shortest_distance_across_A": 2.51, "interface_dipole_eV": 0.67, "alignment": "straddling (type I), with the lower conduction edge in InSb and the higher valence edge in InSb"}, "standard_errors": {"valence_offset_eV": 0.2, "conduction_offset_eV": 0.2, "interface_dipole_eV": 0.2}, "definitions": {"valence_offset_eV": "The film's valence edge less the substrate's.", "conduction_offset_eV": "The film's conduction edge less the substrate's.", "work_of_separation_J_per_m2": "The energy to part the interface into two relaxed slabs, with the film still strained.", "shortest_distance_across_A": "The shortest distance between an atom of the substrate and one of the film.", "interface_dipole_eV": "How far joining raises the film's levels against the substrate's, from where a common vacuum level puts them.", "standard_errors": "Rough allowances for tied endings, a field in a slab, charge in r²SCAN's bands or a semimetal's gap on the k-mesh. They aren't statistical, and leave out the method's own error."}, "search": ["the learned potential PET-MAD, with D3's dispersion, relaxed 32 placings, and has a work of separation of 0.59 J/m² for this one", "InSb ends, before relaxing and in one cell of its face, in InSb, InSb at 2.3 Å", "Cu₂GeS₃ ends, before relaxing and in one cell of its face, in CuGeS₂, Cu₂S₂ at 1.9 Å"], "other_endings": [], "bonding": "shortest distance across 2.51 Å (S–In, the film's atom first); contacts within 1.17 times their covalent radii and 0.7 Å of both atoms' shortest: S–In 3.3 per nm² at 2.51–2.80 Å, Cu–Sb 1.7 per nm² at 2.58–2.95 Å, Ge–Sb 0.8 per nm² at 2.61 Å, S–Sb 1.7 per nm² at 2.62–2.63 Å, Cu–In 0.8 per nm² at 2.66 Å, Ge–In 0.8 per nm² at 2.78 Å", "structure": {"cell_A": [[0.0, 6.528, 0.0], [-18.463, 0.0, 0.0], [0.0, 0.0, 57.6]], "symbols": "In Sb In Sb In Sb In Sb In Sb In Sb In Sb In Sb In Sb In Sb In Sb In Sb In Sb In Sb In Sb In Sb In Sb In Sb In Sb In Sb In Sb In Sb In Sb In Sb In Sb In Sb In Sb In Sb In Sb In Sb In Sb In Sb In Sb In Sb In Sb In Sb In Sb In Sb In Sb In Sb S S Cu Ge S Cu Cu S Ge Cu S S S S Cu Ge S Cu Cu S Ge Cu S S S S Cu Ge S Cu Cu S Ge Cu S S S S Cu Ge S Cu Cu S Ge Cu S S S S Cu Ge S Cu Cu S Ge Cu S S S S Cu Ge S Cu Cu S Ge Cu S S S S Cu Ge S Cu Cu S Ge Cu S S S S Cu Ge S Cu Cu S Ge Cu S S S S Cu Ge S Cu Cu S Ge Cu S S S S Cu Ge S Cu Cu S Ge Cu S S S S Cu Ge S Cu Cu S Ge Cu S S S S Cu Ge S Cu Cu S Ge Cu S S", "substrate_atoms": 80, "positions_from_the_learned_potential_A": [[-11.54, 3.73, 7.92], [-13.85, 5.1, 7.1], [-13.84, 6.47, 9.6], [-11.53, 1.58, 9.69], [-11.54, 3.26, 11.97], [-13.85, 4.9, 11.97], [-13.85, 0.0, 14.28], [-11.54, 1.63, 14.28], [-11.54, 3.26, 16.58], [-13.85, 4.9, 16.58], [-13.85, 0.0, 18.89], [-11.54, 1.63, 18.89], [-11.54, 3.26, 21.2], [-13.85, 4.9, 21.2], [-13.85, 0.0, 23.51], [-11.54, 1.63, 23.51], [-11.49, 3.21, 25.82], [-13.74, 5.0, 25.91], [-13.98, 0.59, 27.9], [-11.2, 1.09, 27.73], [-6.93, 3.73, 7.92], [-9.23, 5.1, 7.1], [-9.22, 6.47, 9.6], [-6.92, 1.58, 9.69], [-6.92, 3.26, 11.97], [-9.23, 4.9, 11.97], [-9.23, 0.0, 14.28], [-6.92, 1.63, 14.28], [-6.92, 3.26, 16.58], [-9.23, 4.9, 16.58], [-9.23, 0.0, 18.89], [-6.92, 1.63, 18.89], [-6.92, 3.26, 21.2], [-9.23, 4.9, 21.2], [-9.23, 0.0, 23.51], [-6.92, 1.63, 23.51], [-6.83, 3.45, 25.69], [-9.23, 4.83, 25.75], [-9.08, 5.53, 28.53], [-7.42, 1.46, 27.66], [-2.31, 3.73, 7.92], [-4.62, 5.1, 7.1], [-4.61, 6.47, 9.6], [-2.3, 1.58, 9.69], [-2.31, 3.26, 11.97], [-4.62, 4.9, 11.97], [-4.62, 0.0, 14.28], [-2.31, 1.63, 14.28], [-2.31, 3.26, 16.58], [-4.62, 4.9, 16.58], [-4.62, 0.0, 18.89], [-2.31, 1.63, 18.89], [-2.31, 3.26, 21.2], [-4.62, 4.9, 21.2], [-4.62, 0.0, 23.51], [-2.31, 1.63, 23.51], [-2.34, 3.22, 25.79], [-4.54, 5.05, 25.97], [-4.71, 0.67, 28.03], [-2.09, 1.58, 28.05], [-16.16, 3.73, 7.92], [-18.46, 5.1, 7.1], [-18.46, 6.47, 9.6], [-16.15, 1.58, 9.69], [-16.15, 3.26, 11.97], [0.0, 4.9, 11.97], [0.0, 0.0, 14.28], [-16.15, 1.63, 14.28], [-16.15, 3.26, 16.58], [0.0, 4.9, 16.58], [0.0, 0.0, 18.89], [-16.15, 1.63, 18.89], [-16.15, 3.26, 21.2], [0.0, 4.9, 21.2], [0.0, 0.0, 23.51], [-16.15, 1.63, 23.51], [-16.07, 3.5, 25.69], [-0.05, 4.82, 25.71], [-0.52, 5.76, 28.31], [-16.62, 1.52, 27.56], [-11.18, 1.02, 50.5], [-14.16, 3.15, 50.43], [-10.13, 5.69, 49.78], [-13.22, 1.29, 49.85], [-14.25, 6.4, 48.54], [-10.4, 2.01, 48.55], [-13.47, 4.23, 48.51], [-11.16, 4.2, 48.44], [-10.49, 5.35, 46.68], [-13.43, 0.94, 46.66], [-11.13, 0.96, 46.64], [-14.28, 3.11, 46.64], [-11.19, 4.19, 44.8], [-14.21, 6.4, 44.79], [-10.35, 2.02, 44.79], [-13.57, 4.28, 44.76], [-14.23, 3.13, 42.99], [-10.36, 5.32, 42.97], [-13.44, 0.98, 42.95], [-11.15, 0.95, 42.94], [-10.49, 2.1, 41.16], [-13.43, 4.2, 41.13], [-11.13, 4.22, 41.13], [-14.27, 6.37, 41.12], [-11.19, 0.93, 39.28], [-14.21, 3.14, 39.27], [-10.35, 5.29, 39.27], [-13.57, 1.01, 39.24], [-14.23, 6.39, 37.47], [-10.36, 2.06, 37.46], [-13.44, 4.24, 37.43], [-11.15, 4.22, 37.42], [-10.49, 5.36, 35.65], [-13.43, 0.94, 35.62], [-11.13, 0.96, 35.61], [-14.27, 3.1, 35.61], [-11.2, 4.19, 33.76], [-14.19, 6.38, 33.77], [-10.36, 2.01, 33.73], [-13.56, 4.24, 33.73], [-14.24, 3.02, 32.0], [-10.44, 5.4, 31.94], [-13.43, 0.85, 31.87], [-11.16, 1.04, 31.83], [-10.47, 2.17, 30.0], [-13.26, 4.42, 30.58], [-11.12, 4.33, 30.04], [-14.49, 6.21, 30.18], [-5.02, 3.19, 50.5], [-8.01, 5.33, 50.43], [-3.97, 1.34, 49.78], [-7.07, 3.46, 49.85], [-8.1, 2.04, 48.54], [-4.24, 4.19, 48.55], [-7.31, 6.41, 48.51], [-5.0, 6.38, 48.44], [-4.34, 1.0, 46.68], [-7.27, 3.11, 46.66], [-4.97, 3.13, 46.64], [-8.12, 5.28, 46.64], [-5.04, 6.36, 44.8], [-8.05, 2.05, 44.79], [-4.2, 4.2, 44.79], [-7.41, 6.45, 44.76], [-8.08, 5.31, 42.99], [-4.21, 0.97, 42.97], [-7.28, 3.15, 42.95], [-5.0, 3.13, 42.94], [-4.33, 4.27, 41.16], [-7.27, 6.38, 41.13], [-4.97, 6.4, 41.13], [-8.12, 2.02, 41.12], [-5.04, 3.1, 39.28], [-8.05, 5.31, 39.27], [-4.2, 0.94, 39.27], [-7.41, 3.19, 39.24], [-8.08, 2.04, 37.47], [-4.21, 4.24, 37.46], [-7.28, 6.42, 37.43], [-5.0, 6.39, 37.42], [-4.33, 1.01, 35.65], [-7.27, 3.11, 35.62], [-4.97, 3.13, 35.61], [-8.12, 5.28, 35.61], [-5.04, 6.35, 33.78], [-8.06, 2.06, 33.73], [-4.24, 4.19, 33.72], [-7.4, 6.47, 33.73], [-8.14, 5.28, 32.01], [-4.18, 0.95, 31.92], [-7.15, 3.2, 31.96], [-4.9, 3.1, 31.85], [-4.35, 3.98, 29.78], [-7.39, 0.03, 30.29], [-5.11, 6.18, 30.29], [-8.08, 2.25, 30.04], [-17.33, 5.37, 50.5], [-1.85, 0.98, 50.43], [-16.28, 3.52, 49.78], [-0.92, 5.64, 49.85], [-1.94, 4.22, 48.54], [-16.55, 6.36, 48.55], [-1.16, 2.05, 48.51], [-17.31, 2.03, 48.44], [-16.65, 3.18, 46.68], [-1.12, 5.29, 46.66], [-17.28, 5.31, 46.64], [-1.97, 0.93, 46.64], [-17.35, 2.01, 44.8], [-1.9, 4.23, 44.79], [-16.51, 6.38, 44.79], [-1.26, 2.1, 44.76], [-1.92, 0.95, 42.99], [-16.52, 3.15, 42.97], [-1.13, 5.33, 42.95], [-17.31, 5.3, 42.94], [-16.64, 6.45, 41.16], [-1.12, 2.02, 41.13], [-17.28, 2.05, 41.13], [-1.96, 4.19, 41.12], [-17.35, 5.28, 39.28], [-1.9, 0.96, 39.27], [-16.51, 3.11, 39.27], [-1.26, 5.36, 39.24], [-1.92, 4.22, 37.47], [-16.52, 6.41, 37.46], [-1.13, 2.06, 37.43], [-17.31, 2.04, 37.42], [-16.64, 3.19, 35.65], [-1.12, 5.29, 35.62], [-17.28, 5.31, 35.61], [-1.96, 0.93, 35.61], [-17.35, 2.01, 33.76], [-1.95, 4.24, 33.8], [-16.46, 6.42, 33.81], [-1.27, 2.12, 33.73], [-1.88, 1.01, 31.91], [-16.52, 3.2, 31.94], [-1.17, 5.36, 31.98], [-17.37, 5.29, 32.08], [-16.86, 6.18, 30.1], [-0.99, 2.37, 30.25], [-17.17, 2.02, 30.07], [-1.91, 4.43, 30.07]], "relaxed_positions_A": [[-11.54, 3.73, 7.92], [-13.85, 5.1, 7.1], [-13.84, 6.47, 9.6], [-11.53, 1.58, 9.69], [-11.54, 3.26, 11.97], [-13.85, 4.9, 11.97], [-13.85, 0.0, 14.28], [-11.54, 1.63, 14.28], [-11.54, 3.26, 16.58], [-13.85, 4.9, 16.58], [-13.85, 0.0, 18.89], [-11.54, 1.63, 18.89], [-11.54, 3.26, 21.2], [-13.85, 4.9, 21.2], [-13.85, 0.0, 23.51], [-11.54, 1.63, 23.51], [-11.46, 3.19, 25.84], [-13.71, 4.99, 25.9], [-14.0, 0.54, 27.88], [-11.23, 1.09, 27.78], [-6.93, 3.73, 7.92], [-9.23, 5.1, 7.1], [-9.22, 6.47, 9.6], [-6.92, 1.58, 9.69], [-6.92, 3.26, 11.97], [-9.23, 4.9, 11.97], [-9.23, 0.0, 14.28], [-6.92, 1.63, 14.28], [-6.92, 3.26, 16.58], [-9.23, 4.9, 16.58], [-9.23, 0.0, 18.89], [-6.92, 1.63, 18.89], [-6.92, 3.26, 21.2], [-9.23, 4.9, 21.2], [-9.23, 0.0, 23.51], [-6.92, 1.63, 23.51], [-6.82, 3.43, 25.7], [-9.21, 4.83, 25.75], [-9.12, 5.52, 28.52], [-7.4, 1.41, 27.66], [-2.31, 3.73, 7.92], [-4.62, 5.1, 7.1], [-4.61, 6.47, 9.6], [-2.3, 1.58, 9.69], [-2.31, 3.26, 11.97], [-4.62, 4.9, 11.97], [-4.62, 0.0, 14.28], [-2.31, 1.63, 14.28], [-2.31, 3.26, 16.58], [-4.62, 4.9, 16.58], [-4.62, 0.0, 18.89], [-2.31, 1.63, 18.89], [-2.31, 3.26, 21.2], [-4.62, 4.9, 21.2], [-4.62, 0.0, 23.51], [-2.31, 1.63, 23.51], [-2.3, 3.2, 25.81], [-4.52, 5.02, 25.95], [-4.71, 0.58, 28.0], [-2.11, 1.57, 28.09], [-16.16, 3.73, 7.92], [-18.46, 5.1, 7.1], [-18.46, 6.47, 9.6], [-16.15, 1.58, 9.69], [-16.15, 3.26, 11.97], [0.0, 4.9, 11.97], [0.0, 0.0, 14.28], [-16.15, 1.63, 14.28], [-16.15, 3.26, 16.58], [0.0, 4.9, 16.58], [0.0, 0.0, 18.89], [-16.15, 1.63, 18.89], [-16.15, 3.26, 21.2], [0.0, 4.9, 21.2], [0.0, 0.0, 23.51], [-16.15, 1.63, 23.51], [-16.04, 3.51, 25.68], [-0.03, 4.83, 25.72], [-0.5, 5.76, 28.32], [-16.62, 1.53, 27.55], [-11.18, 1.02, 50.52], [-14.16, 3.15, 50.45], [-10.13, 5.7, 49.8], [-13.23, 1.29, 49.87], [-14.25, 6.4, 48.56], [-10.4, 2.01, 48.57], [-13.47, 4.23, 48.52], [-11.16, 4.2, 48.46], [-10.5, 5.35, 46.7], [-13.43, 0.94, 46.68], [-11.13, 0.96, 46.66], [-14.28, 3.11, 46.66], [-11.2, 4.19, 44.82], [-14.21, 6.4, 44.81], [-10.36, 2.02, 44.8], [-13.57, 4.28, 44.78], [-14.23, 3.13, 43.0], [-10.36, 5.33, 42.99], [-13.44, 0.98, 42.97], [-11.16, 0.95, 42.95], [-10.49, 2.1, 41.18], [-13.43, 4.2, 41.15], [-11.13, 4.22, 41.15], [-14.28, 6.37, 41.14], [-11.2, 0.93, 39.3], [-14.21, 3.14, 39.29], [-10.36, 5.29, 39.29], [-13.57, 1.01, 39.26], [-14.23, 6.39, 37.49], [-10.36, 2.06, 37.48], [-13.44, 4.24, 37.45], [-11.16, 4.22, 37.44], [-10.49, 5.36, 35.67], [-13.43, 0.94, 35.64], [-11.13, 0.96, 35.63], [-14.28, 3.11, 35.63], [-11.19, 4.2, 33.78], [-14.19, 6.38, 33.78], [-10.36, 2.02, 33.75], [-13.56, 4.25, 33.75], [-14.23, 3.02, 32.0], [-10.42, 5.4, 31.98], [-13.44, 0.86, 31.86], [-11.16, 1.05, 31.86], [-10.47, 2.17, 30.03], [-13.26, 4.44, 30.58], [-11.12, 4.33, 30.08], [-14.52, 6.21, 30.18], [-5.02, 3.2, 50.52], [-8.01, 5.33, 50.45], [-3.98, 1.34, 49.8], [-7.07, 3.46, 49.87], [-8.1, 2.05, 48.56], [-4.25, 4.19, 48.57], [-7.32, 6.41, 48.52], [-5.0, 6.38, 48.46], [-4.34, 1.0, 46.7], [-7.28, 3.11, 46.68], [-4.98, 3.13, 46.66], [-8.13, 5.29, 46.66], [-5.04, 6.37, 44.82], [-8.06, 2.05, 44.81], [-4.2, 4.2, 44.8], [-7.42, 6.45, 44.78], [-8.08, 5.31, 43.0], [-4.21, 0.97, 42.99], [-7.29, 3.15, 42.97], [-5.0, 3.13, 42.95], [-4.34, 4.27, 41.18], [-7.28, 6.38, 41.15], [-4.98, 6.4, 41.15], [-8.12, 2.02, 41.14], [-5.04, 3.1, 39.3], [-8.06, 5.31, 39.29], [-4.2, 0.94, 39.29], [-7.42, 3.19, 39.26], [-8.08, 2.04, 37.49], [-4.21, 4.24, 37.48], [-7.29, 6.42, 37.45], [-5.0, 6.39, 37.44], [-4.34, 1.01, 35.67], [-7.28, 3.11, 35.64], [-4.98, 3.14, 35.63], [-8.12, 5.28, 35.63], [-5.03, 6.35, 33.79], [-8.06, 2.07, 33.75], [-4.23, 4.19, 33.73], [-7.4, 6.48, 33.75], [-8.13, 5.3, 32.0], [-4.18, 0.96, 31.94], [-7.16, 3.21, 31.97], [-4.91, 3.1, 31.87], [-4.39, 3.96, 29.78], [-7.4, 0.04, 30.26], [-5.11, 6.18, 30.3], [-8.1, 2.27, 30.05], [-17.33, 5.37, 50.52], [-1.86, 0.98, 50.45], [-16.29, 3.52, 49.8], [-0.92, 5.64, 49.87], [-1.95, 4.22, 48.56], [-16.56, 6.36, 48.57], [-1.16, 2.05, 48.52], [-17.31, 2.03, 48.46], [-16.65, 3.18, 46.7], [-1.12, 5.29, 46.68], [-17.29, 5.31, 46.66], [-1.97, 0.93, 46.66], [-17.35, 2.01, 44.82], [-1.9, 4.23, 44.81], [-16.51, 6.38, 44.8], [-1.26, 2.1, 44.78], [-1.92, 0.96, 43.0], [-16.52, 3.15, 42.99], [-1.13, 5.33, 42.97], [-17.31, 5.3, 42.95], [-16.65, 6.45, 41.18], [-1.12, 2.02, 41.15], [-17.29, 2.05, 41.15], [-1.97, 4.19, 41.14], [-17.35, 5.28, 39.3], [-1.9, 0.96, 39.29], [-16.51, 3.11, 39.29], [-1.26, 5.37, 39.26], [-1.92, 4.22, 37.49], [-16.52, 6.41, 37.48], [-1.13, 2.06, 37.45], [-17.31, 2.04, 37.44], [-16.65, 3.19, 35.67], [-1.12, 5.29, 35.64], [-17.29, 5.31, 35.63], [-1.97, 0.93, 35.63], [-17.34, 2.01, 33.78], [-1.94, 4.24, 33.81], [-16.46, 6.42, 33.82], [-1.26, 2.12, 33.74], [-1.88, 1.01, 31.92], [-16.51, 3.17, 31.93], [-1.18, 5.36, 31.96], [-17.36, 5.28, 32.1], [-16.88, 6.16, 30.12], [-1.02, 2.37, 30.28], [-17.19, 2.0, 30.07], [-1.92, 4.43, 30.05]], "largest_force_eV_per_A": 0.055}, "notes_on_the_results": {"warnings": ["r²SCAN inverts InSb's bands, at least with spin–orbit coupling, so its shifts are those of its p and s levels at Γ, which were told apart once beforehand. Its edges are less sure for that.", "In r²SCAN's narrower gaps the two crystals' bands overlap, so charge that passes between them may make the offsets too small."]}, "run_times": ["structure search with the learned potential PET-MAD and D3 (224 atoms): 302 s on 16 vCPUs (AMD EPYC).", "r²SCAN+rVV10 potentials and edges of a bulk crystal in our DFT code, 2 runs (2 to 12 atoms): 5 to 20 s each on 16 vCPUs (AMD EPYC).", "HSE06 band edges of a bulk crystal in our DFT code, 2 runs (2 to 12 atoms): 6 to 51 s each on 16 vCPUs (AMD EPYC).", "r²SCAN+rVV10 relaxation of a slab in our DFT code (224 atoms): 551 s on 60 vCPUs (AMD EPYC).", "r²SCAN+rVV10 single point of a slab in our DFT code (224 atoms): 279 s on 60 vCPUs (AMD EPYC).", "r²SCAN+rVV10 relaxation of a slab in our DFT code, 2 runs (80 to 144 atoms): 193 to 362 s each on 16 vCPUs (AMD EPYC).", "r²SCAN+rVV10 single point of a slab in our DFT code, 2 runs (80 to 144 atoms): 75 to 189 s each on 16 vCPUs (AMD EPYC)."]}